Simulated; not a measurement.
{"formula": "Sr5Rh", "space_group": "Pnma", "property": "magnetic ground state among collinear orders", "method": {"name": "r²SCAN", "program": "dft", "known_error": "On metals with no moment on V to Ni or in an f shell in our tests, it told rightly whether a magnet has a net moment or is an antiferromagnet in 4 of 7, gave moments to 7 of 18 that have no magnetic order, and made weak magnets' moments several times too large. Its competing phases and elements may have used any of our builds. Put on one zero, their energies agreed within 0.13 meV per atom in nine of ten, but about one magnetic run in fifty ended in another state."}, "notes": ["The moments are spins alone, and a site's is that within a sphere whose radius is about 0.4 of its atom's shortest bond.", "The polarisation is averaged over about 0.1 eV."], "caution": "Some of these results are doubtful; see the notes after them.", "values": {"magnetic_order": "ferromagnetic", "kind_of_order_is_decided_in_this_method": true, "net_moment_μB_per_formula_unit": 0.23, "magnetisation_T": 0.01, "site_moments_μB": {"Rh": 0.03}, "spin_polarisation_at_fermi_level_percent": 1, "list_of_orders": [{"order": "parallel spins", "energy_meV_per_magnetic_atom": 0}, {"order": "no moments", "energy_meV_per_magnetic_atom": 12.9}]}, "structure": {"cell": {"a": 8.064, "b": 17.644, "c": 7.329}, "sites": [["Sr", "4c", 0.081, 0.25, 0.1691], ["Sr", "8d", 0.0349, 0.6496, 0.3158], ["Sr", "8d", 0.1963, 0.5631, 0.8533], ["Rh", "4c", 0.2563, 0.25, 0.5342]], "relaxed_in": "r²SCAN", "starting_structure": "a guess, made by putting other elements into another crystal's structure, and relaxing or resizing it with learned potentials"}, "ground_state": {"method": "r²SCAN", "program": "dft", "energy_above_hull_meV_per_atom": 31}, "notes_on_the_results": {"notes": ["By their coarse meshes of k-points, the list's energies can be several meV off.", "DFT often gives a metal weak moments that the real one lacks, so this one's may not be real.", "This is the lowest state found from seven collinear starts. The list's distances and energies, per Rh, are from rougher runs with fewer k-points, on the structure relaxed from parallel spins. With the two compared states relaxed and with the full k-points, the best other state lies 9.9 meV per Rh higher. Most of the moment lies outside the spheres of the atoms that count as magnetic, so these energies aren't couplings between those atoms' spins."]}}